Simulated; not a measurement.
{"material": "P2₁/c La₂SiO₅(100) on Fm-3m YN(100)", "family": "junctions of semiconductors and insulators", "design": {"substrate": "YN", "film": "La2SiO5", "fit": 1}, "method": "One abrupt interface between two stoichiometric slabs in vacuum, at 0 K, with the film strained to the substrate. Indices are on the axes of each space group's standard setting. Each crystal was relaxed beforehand in r²SCAN+rVV10 in VASP. The learned potential PET-MAD ranked its faces and endings, and with D3 chose the arrangement, and but for magnetic metals and some other magnets set the film's thinning and inner displacements and each slab's far face, which DFT holds as they are. r²SCAN+rVV10 in our DFT code (PAW, 480 eV, dipole correction) relaxed up to 6 Å on each side of the interface, and the same atoms of each slab alone, for up to three pairs of endings. The values are those of the pair with the highest work of separation less the cost of its two cuts, which is the potential's less what the bare slabs gain in DFT. Band edges are those of the unstrained bulk crystals in HSE06, plus any spin–orbit shift from r²SCAN in VASP, lined up by the atoms' potentials in each slab's middle, and followed to the interface along any field there.", "check_against_measurements": {"summary": "The valence offsets were compared with published measurements on 103 pairs, whatever face was measured, and the conduction offsets on 40, many of them derived from measured gaps. They were 0.91 and 0.93 eV off (root mean square). Half of the valence offsets were within 0.38 eV, but 19 missed by over 1 eV, and the worst by 3.9 eV. Sorted afterwards, those with a face that is said to be made neutral by a partly filled plane, or with a warning of a field, did no better than predicting no change, and those with a gap of over 6 eV were about 1.2 eV off. The work and the dipole are unchecked. About a fifth of the library was added after this comparison: most of its magnets, ordered alloys and semimetals, every crystal of over 24 atoms, and those with Pr, Nd or a noble gas.", "properties": {"valence offset": {"bar": "missed, with a mean error in a change of 0.92 eV, against a bar of 0.35 and 1.76 for predicting no change", "least_change_taken_as_resolved": "0.95 eV"}, "conduction offset": {"bar": "missed, with a mean error in a change of 0.70 eV, against a bar of 0.35 and 1.42 for predicting no change", "least_change_taken_as_resolved": "0.95 eV"}}}, "known_limit": "Our DFT code often warns that a k-mesh, which is shifted off Γ, lacks the crystal's symmetry. For 107 bulk crystals with that warning, the HSE06 gaps were within 0.1 eV of VASP's. Its effect on the slabs is untested.", "warnings": ["Only those faces of La₂SiO₅ that have small cells were tried, so it may have one of lower energy.", "Nothing tests how far the two crystals would react in time, or whether this interface could be grown. Other faces, endings or oxygen contents can give very different values."], "substrate": {"formula": "YN", "space_group": "Fm-3m", "lattice_lengths_A": [4.887, 4.887, 4.887], "face": "(100)", "cells_in_the_ending": 1, "outer_planes_before_relaxing": "YN, YN at 2.4 Å", "on_the_relaxed_bare_face": "each element's outermost atom lies at a depth of 0.0 Å for Y and 0.0 Å for N", "hse06_gap_eV": 1.06, "r2scan_rvv10_gap_without_spin_orbit_coupling_eV": 0.55, "spin_orbit_coupling_included": true, "bare_ionisation_energy_eV": 3.98, "bare_electron_affinity_eV": 2.92}, "film": {"formula": "La2SiO5", "space_group": "P2_1/c", "lattice_lengths_A": [9.279, 7.502, 7.012], "face": "(100)", "cells_in_the_ending": 1, "outer_planes_before_relaxing": "La₂O₂, O₂ at 0.4 Å, Si₂O₂ at 1.0 Å, O₄ at 2.6 Å", "on_the_relaxed_bare_face": "each element's outermost atom lies at a depth of 0.0 Å for O, 0.1 Å for La and 0.6 Å for Si", "note": "The lattice lengths are the unstrained crystal's, and the bare levels the strained film's.", "hse06_gap_eV": 6.24, "r2scan_rvv10_gap_without_spin_orbit_coupling_eV": 5.07, "spin_orbit_coupling_included": true, "bare_ionisation_energy_eV": 6.11, "bare_electron_affinity_eV": -0.13}, "fit": "2 cells of La₂SiO₅(100) on 9 of YN(100), with [011] along [011], in 107.5 Å² and 372 atoms; the film is strained by +4.5% and −2.3% in the plane and −1.0% along its normal", "values": {"valence_offset_eV": -2.86, "conduction_offset_eV": 2.32, "work_of_separation_J_per_m2": 0.9, "shortest_distance_across_A": 2.36, "interface_dipole_eV": -0.73, "alignment": "straddling (type I), with the lower conduction edge in YN and the higher valence edge in YN"}, "standard_errors": {}, "definitions": {"valence_offset_eV": "The film's valence edge less the substrate's.", "conduction_offset_eV": "The film's conduction edge less the substrate's.", "work_of_separation_J_per_m2": "The energy to part the interface into two relaxed slabs, with the film still strained.", "shortest_distance_across_A": "The shortest distance between an atom of the substrate and one of the film.", "interface_dipole_eV": "How far joining raises the film's levels against the substrate's, from where a common vacuum level puts them."}, "search": ["the learned potential PET-MAD, with D3's dispersion, relaxed 32 placings, and has a work of separation of 1.01 J/m² for this one", "YN ends, before relaxing and in one cell of its face, in YN, YN at 2.4 Å", "La₂SiO₅ ends, before relaxing and in one cell of its face, in La₂O₂, O₂ at 0.4 Å, Si₂O₂ at 1.0 Å, O₄ at 2.6 Å"], "other_endings": [], "bonding": "shortest distance across 2.36 Å (O–Y, the film's atom first); contacts within 1.17 times their covalent radii and 0.7 Å of both atoms' shortest: O–Y 5.6 per nm² at 2.36–2.53 Å, La–N 2.8 per nm² at 2.46–2.90 Å, La–Y 1.9 per nm² at 3.19–3.25 Å", "structure": {"cell_A": [[10.366, 0.0, 0.0], [0.0, 10.366, 0.0], [0.0, 0.0, 64.0]], "symbols": "Y N Y N Y N Y N Y N Y N Y N Y N Y N Y N Y N Y N Y N Y N Y N Y N Y N Y N Y N Y N Y N Y N Y N Y N Y N Y N Y N Y N Y N Y N Y N Y N Y N Y N Y N Y N Y N Y N Y N Y N Y N Y N Y N Y N Y N Y N Y N Y N Y N Y N Y N Y N Y N Y N Y N Y N Y N Y N Y N Y N Y N Y N Y N Y N Y N Y N Y N Y N Y N Y N Y N Y N Y N Y N Y N Y N Y N Y N Y N Y N Y N Y N Y N Y N Y N Y N Y N Y N Y N Y N O O La La O O Si Si O O O O O O La La La La O O O O O O Si Si O O La La O O O O La La O O Si Si O O O O O O La La La La O O O O O O Si Si O O La La O O O O La La O O Si Si O O O O O O La La La La O O O O O O Si Si O O La La O O O O La La O O Si Si O O O O O O La La La La O O O O O O Si Si O O La La O O O O La La O O Si Si O O O O O O La La La La O O O O O O Si Si O O La La O O O O La La O O Si Si O O O O O O La La La La O O O O O O Si Si O O La La O O", "substrate_atoms": 180, "positions_from_the_learned_potential_A": [[1.73, 1.73, 7.69], [3.45, 3.45, 7.73], [0.0, 0.0, 10.07], [1.72, 1.73, 10.06], [1.73, 1.73, 12.53], [3.46, -0.0, 12.53], [3.46, 3.46, 14.97], [1.73, 1.73, 14.97], [1.73, 1.73, 17.41], [-0.0, 3.46, 17.41], [0.0, 0.0, 19.86], [1.73, 1.73, 19.86], [1.73, 1.73, 22.3], [3.46, -0.0, 22.3], [0.0, 0.0, 24.74], [1.73, 1.73, 24.74], [1.71, 1.76, 27.12], [10.35, 3.48, 27.18], [0.07, 0.08, 29.44], [1.77, 1.7, 29.45], [1.73, 5.18, 7.69], [3.45, 6.91, 7.73], [0.0, 3.46, 10.07], [1.72, 5.18, 10.06], [1.73, 5.18, 12.53], [3.46, 3.46, 12.53], [3.46, 6.91, 14.97], [1.73, 5.18, 14.97], [1.73, 5.18, 17.41], [-0.0, 6.91, 17.41], [-0.0, 3.46, 19.86], [1.73, 5.18, 19.86], [1.73, 5.18, 22.3], [3.46, 3.46, 22.3], [-0.0, 3.46, 24.74], [1.73, 5.18, 24.74], [1.71, 5.2, 27.2], [10.33, 6.93, 27.24], [0.05, 3.43, 29.72], [1.72, 5.16, 29.48], [1.73, 8.64, 7.69], [3.45, 10.36, 7.73], [0.0, 6.91, 10.07], [1.72, 8.64, 10.06], [1.73, 8.64, 12.53], [3.46, 6.91, 12.53], [3.46, 10.37, 14.97], [1.73, 8.64, 14.97], [1.73, 8.64, 17.41], [-0.0, 10.37, 17.41], [-0.0, 6.91, 19.86], [1.73, 8.64, 19.86], [1.73, 8.64, 22.3], [3.46, 6.91, 22.3], [-0.0, 6.91, 24.74], [1.73, 8.64, 24.74], [1.73, 8.59, 27.16], [0.0, 10.36, 27.18], [0.08, 6.96, 29.71], [1.73, 8.68, 29.51], [5.18, 1.73, 7.69], [6.91, 3.45, 7.73], [3.46, 0.0, 10.07], [5.18, 1.73, 10.06], [5.18, 1.73, 12.53], [6.91, -0.0, 12.53], [6.91, 3.46, 14.97], [5.18, 1.73, 14.97], [5.18, 1.73, 17.41], [3.46, 3.46, 17.41], [3.46, -0.0, 19.86], [5.18, 1.73, 19.86], [5.18, 1.73, 22.3], [6.91, -0.0, 22.3], [3.46, -0.0, 24.74], [5.18, 1.73, 24.74], [5.24, 1.71, 27.19], [3.47, 3.44, 27.19], [3.47, 10.32, 29.35], [5.14, 1.7, 29.6], [5.18, 5.18, 7.69], [6.91, 6.91, 7.73], [3.46, 3.46, 10.07], [5.18, 5.18, 10.06], [5.18, 5.18, 12.53], [6.91, 3.46, 12.53], [6.91, 6.91, 14.97], [5.18, 5.18, 14.97], [5.18, 5.18, 17.41], [3.46, 6.91, 17.41], [3.46, 3.46, 19.86], [5.18, 5.18, 19.86], [5.18, 5.18, 22.3], [6.91, 3.46, 22.3], [3.46, 3.46, 24.74], [5.18, 5.18, 24.74], [5.18, 5.19, 27.24], [3.46, 6.9, 27.19], [3.39, 3.39, 29.47], [5.11, 5.11, 29.76], [5.18, 8.64, 7.69], [6.91, 10.36, 7.73], [3.46, 6.91, 10.07], [5.18, 8.64, 10.06], [5.18, 8.64, 12.53], [6.91, 6.91, 12.53], [6.91, 10.37, 14.97], [5.18, 8.64, 14.97], [5.18, 8.64, 17.41], [3.46, 10.37, 17.41], [3.46, 6.91, 19.86], [5.18, 8.64, 19.86], [5.18, 8.64, 22.3], [6.91, 6.91, 22.3], [3.46, 6.91, 24.74], [5.18, 8.64, 24.74], [5.23, 8.61, 27.2], [3.46, 10.37, 27.14], [3.4, 6.93, 29.74], [5.17, 8.62, 29.5], [8.64, 1.73, 7.69], [10.36, 3.45, 7.73], [6.91, 0.0, 10.07], [8.63, 1.73, 10.06], [8.64, 1.73, 12.53], [10.37, -0.0, 12.53], [10.37, 3.46, 14.97], [8.64, 1.73, 14.97], [8.64, 1.73, 17.41], [6.91, 3.46, 17.41], [6.91, -0.0, 19.86], [8.64, 1.73, 19.86], [8.64, 1.73, 22.3], [10.37, -0.0, 22.3], [6.91, -0.0, 24.74], [8.64, 1.73, 24.74], [8.62, 1.75, 27.2], [6.9, 3.49, 27.25], [6.93, 0.04, 29.89], [8.69, 1.76, 29.47], [8.64, 5.18, 7.69], [10.36, 6.91, 7.73], [6.91, 3.46, 10.07], [8.63, 5.18, 10.06], [8.64, 5.18, 12.53], [10.37, 3.46, 12.53], [10.37, 6.91, 14.97], [8.64, 5.18, 14.97], [8.64, 5.18, 17.41], [6.91, 6.91, 17.41], [6.91, 3.46, 19.86], [8.64, 5.18, 19.86], [8.64, 5.18, 22.3], [10.37, 3.46, 22.3], [6.91, 3.46, 24.74], [8.64, 5.18, 24.74], [8.64, 5.19, 27.25], [6.92, 6.89, 27.29], [6.92, 3.38, 29.71], [8.61, 5.23, 29.87], [8.64, 8.64, 7.69], [10.36, 10.36, 7.73], [6.91, 6.91, 10.07], [8.63, 8.64, 10.06], [8.64, 8.64, 12.53], [10.37, 6.91, 12.53], [10.37, 10.37, 14.97], [8.64, 8.64, 14.97], [8.64, 8.64, 17.41], [6.91, 10.37, 17.41], [6.91, 6.91, 19.86], [8.64, 8.64, 19.86], [8.64, 8.64, 22.3], [10.37, 6.91, 22.3], [6.91, 6.91, 24.74], [8.64, 8.64, 24.74], [8.61, 8.64, 27.26], [6.92, 10.36, 27.18], [6.81, 6.95, 29.77], [8.68, 8.71, 29.78], [7.9, 6.0, 56.31], [5.05, 3.66, 56.3], [9.61, 4.4, 56.28], [8.63, 0.18, 56.28], [7.75, 2.86, 56.21], [1.91, 3.51, 56.24], [6.98, 7.16, 55.68], [6.21, 2.73, 55.67], [0.78, 6.27, 55.68], [0.14, 1.72, 55.68], [7.31, 7.1, 54.03], [6.15, 3.06, 54.02], [9.7, 4.26, 54.06], [8.49, 0.27, 54.05], [1.07, 5.89, 53.19], [10.14, 2.02, 53.2], [7.7, 4.87, 52.93], [9.1, 8.65, 52.92], [9.42, 6.45, 52.04], [5.51, 5.19, 52.05], [1.41, 3.75, 52.02], [8.02, 2.37, 52.04], [7.93, 4.43, 50.49], [8.66, 8.95, 50.48], [1.84, 3.6, 50.45], [7.86, 2.79, 50.47], [6.36, 2.44, 49.91], [6.77, 7.27, 49.88], [9.17, 6.46, 49.65], [5.53, 4.93, 49.66], [1.06, 4.63, 49.5], [8.95, 2.08, 49.52], [9.93, 8.23, 47.9], [7.22, 5.59, 47.87], [7.01, 1.22, 47.74], [0.27, 2.75, 47.74], [9.8, 5.24, 47.49], [9.4, 0.41, 47.52], [9.15, 9.26, 46.94], [8.31, 4.89, 46.93], [8.24, 3.24, 46.91], [2.33, 3.92, 46.92], [4.38, 3.97, 45.36], [8.18, 5.28, 45.34], [1.59, 6.4, 45.36], [0.28, 2.53, 45.34], [8.41, 2.86, 44.45], [1.94, 4.16, 44.47], [9.95, 7.0, 44.24], [6.06, 5.7, 44.22], [6.41, 3.47, 43.34], [7.72, 7.34, 43.35], [8.8, 0.72, 43.33], [10.19, 4.59, 43.35], [10.12, 6.62, 41.79], [5.67, 5.95, 41.78], [9.21, 0.61, 41.75], [10.05, 4.98, 41.76], [8.55, 4.63, 41.2], [8.96, 9.46, 41.17], [6.18, 3.46, 40.95], [7.72, 7.12, 40.95], [8.43, 1.64, 40.79], [0.77, 4.27, 40.81], [6.94, 5.24, 39.2], [9.41, 7.78, 39.17], [9.2, 3.41, 39.03], [2.46, 4.94, 39.03], [6.81, 2.24, 38.79], [1.22, 2.6, 38.81], [6.16, 6.27, 38.24], [0.13, 7.08, 38.22], [0.07, 5.43, 38.2], [9.7, 0.92, 38.21], [6.59, 6.13, 36.69], [10.36, 7.46, 36.64], [9.0, 3.42, 36.7], [2.5, 4.65, 36.6], [0.27, 5.01, 35.77], [9.36, 1.23, 35.75], [6.95, 3.97, 35.69], [8.17, 7.84, 35.58], [8.57, 5.54, 34.68], [4.81, 4.52, 34.62], [0.73, 2.96, 34.53], [7.72, 2.15, 34.3], [6.92, 3.45, 32.12], [7.81, 8.27, 33.22], [1.01, 2.67, 32.92], [6.87, 1.94, 32.9], [0.29, 6.98, 32.17], [6.19, 6.62, 32.18], [8.72, 5.31, 32.35], [4.66, 4.69, 32.3], [0.07, 3.66, 32.05], [7.54, 0.73, 32.06], [2.72, 0.81, 56.31], [10.24, 8.84, 56.3], [4.42, 9.58, 56.28], [3.45, 5.36, 56.28], [2.57, 8.04, 56.21], [7.09, 8.7, 56.24], [1.79, 1.97, 55.68], [1.03, 7.92, 55.67], [5.96, 1.08, 55.68], [5.32, 6.9, 55.68], [2.13, 1.92, 54.03], [0.96, 8.24, 54.02], [4.52, 9.44, 54.06], [3.31, 5.45, 54.05], [6.25, 0.71, 53.19], [4.95, 7.2, 53.2], [2.52, 10.05, 52.93], [3.92, 3.47, 52.92], [4.24, 1.27, 52.04], [0.33, 0.01, 52.05], [6.59, 8.93, 52.02], [2.84, 7.56, 52.04], [2.75, 9.62, 50.49], [3.48, 3.76, 50.48], [7.02, 8.78, 50.45], [2.67, 7.97, 50.47], [1.18, 7.62, 49.91], [1.59, 2.09, 49.88], [3.99, 1.28, 49.65], [0.35, 10.11, 49.66], [6.24, 9.82, 49.5], [3.76, 7.27, 49.52], [4.75, 3.05, 47.9], [2.04, 0.41, 47.87], [1.82, 6.4, 47.74], [5.45, 7.94, 47.74], [4.62, 0.05, 47.49], [4.22, 5.59, 47.52], [3.97, 4.08, 46.94], [3.13, 10.07, 46.93], [3.06, 8.43, 46.91], [7.51, 9.1, 46.92], [9.56, 9.15, 45.36], [2.99, 0.1, 45.34], [6.77, 1.22, 45.36], [5.46, 7.71, 45.34], [3.23, 8.05, 44.45], [7.12, 9.35, 44.47], [4.77, 1.82, 44.24], [0.88, 0.52, 44.22], [1.23, 8.65, 43.34], [2.53, 2.16, 43.35], [3.62, 5.9, 43.33], [5.0, 9.77, 43.35], [4.94, 1.44, 41.79], [0.48, 0.77, 41.78], [4.03, 5.79, 41.75], [4.86, 10.16, 41.76], [3.37, 9.81, 41.2], [3.78, 4.28, 41.17], [0.99, 8.65, 40.95], [2.54, 1.93, 40.95], [3.25, 6.82, 40.79], [5.95, 9.46, 40.81], [1.75, 0.06, 39.2], [4.23, 2.6, 39.17], [4.01, 8.59, 39.03], [7.64, 10.13, 39.03], [1.63, 7.43, 38.79], [6.41, 7.78, 38.81], [0.97, 1.09, 38.24], [5.32, 1.9, 38.22], [5.25, 0.25, 38.2], [4.52, 6.11, 38.21], [1.37, 0.96, 36.65], [5.2, 2.28, 36.62], [3.78, 8.62, 36.63], [7.58, 9.96, 36.54], [5.37, 10.15, 35.69], [4.05, 6.39, 35.79], [1.68, 9.13, 35.53], [3.15, 2.75, 35.35], [3.28, 0.41, 34.74], [9.84, 9.51, 34.72], [5.79, 7.78, 34.67], [1.84, 6.66, 34.44], [1.89, 8.84, 33.07], [2.66, 2.92, 32.8], [6.18, 8.01, 33.07], [1.79, 7.21, 32.87], [5.31, 1.74, 33.35], [0.75, 1.09, 32.6], [3.43, 0.4, 32.53], [9.63, 9.53, 32.45], [5.23, 9.23, 32.64], [3.04, 6.55, 32.06]], "relaxed_positions_A": [[1.73, 1.73, 7.69], [3.45, 3.45, 7.73], [0.0, 0.0, 10.07], [1.72, 1.73, 10.06], [1.73, 1.73, 12.53], [3.46, 0.0, 12.53], [3.46, 3.46, 14.97], [1.73, 1.73, 14.97], [1.73, 1.73, 17.41], [0.0, 3.46, 17.41], [0.0, 0.0, 19.86], [1.73, 1.73, 19.86], [1.73, 1.73, 22.3], [3.46, 0.0, 22.3], [0.0, 0.0, 24.74], [1.73, 1.73, 24.74], [1.71, 1.76, 27.11], [10.35, 3.48, 27.17], [0.07, 0.09, 29.44], [1.77, 1.7, 29.45], [1.73, 5.18, 7.69], [3.45, 6.91, 7.73], [0.0, 3.46, 10.07], [1.72, 5.18, 10.06], [1.73, 5.18, 12.53], [3.46, 3.46, 12.53], [3.46, 6.91, 14.97], [1.73, 5.18, 14.97], [1.73, 5.18, 17.41], [0.0, 6.91, 17.41], [0.0, 3.46, 19.86], [1.73, 5.18, 19.86], [1.73, 5.18, 22.3], [3.46, 3.46, 22.3], [0.0, 3.46, 24.74], [1.73, 5.18, 24.74], [1.7, 5.2, 27.19], [10.33, 6.93, 27.24], [0.05, 3.43, 29.7], [1.73, 5.16, 29.47], [1.73, 8.64, 7.69], [3.45, 10.36, 7.73], [0.0, 6.91, 10.07], [1.72, 8.64, 10.06], [1.73, 8.64, 12.53], [3.46, 6.91, 12.53], [3.46, 10.37, 14.97], [1.73, 8.64, 14.97], [1.73, 8.64, 17.41], [0.0, 10.37, 17.41], [0.0, 6.91, 19.86], [1.73, 8.64, 19.86], [1.73, 8.64, 22.3], [3.46, 6.91, 22.3], [0.0, 6.91, 24.74], [1.73, 8.64, 24.74], [1.73, 8.59, 27.15], [0.0, 10.36, 27.18], [0.07, 6.96, 29.7], [1.73, 8.68, 29.51], [5.18, 1.73, 7.69], [6.91, 3.45, 7.73], [3.46, 0.0, 10.07], [5.18, 1.73, 10.06], [5.18, 1.73, 12.53], [6.91, 0.0, 12.53], [6.91, 3.46, 14.97], [5.18, 1.73, 14.97], [5.18, 1.73, 17.41], [3.46, 3.46, 17.41], [3.46, 0.0, 19.86], [5.18, 1.73, 19.86], [5.18, 1.73, 22.3], [6.91, 0.0, 22.3], [3.46, 0.0, 24.74], [5.18, 1.73, 24.74], [5.24, 1.71, 27.18], [3.46, 3.44, 27.19], [3.47, 10.34, 29.35], [5.14, 1.7, 29.59], [5.18, 5.18, 7.69], [6.91, 6.91, 7.73], [3.46, 3.46, 10.07], [5.18, 5.18, 10.06], [5.18, 5.18, 12.53], [6.91, 3.46, 12.53], [6.91, 6.91, 14.97], [5.18, 5.18, 14.97], [5.18, 5.18, 17.41], [3.46, 6.91, 17.41], [3.46, 3.46, 19.86], [5.18, 5.18, 19.86], [5.18, 5.18, 22.3], [6.91, 3.46, 22.3], [3.46, 3.46, 24.74], [5.18, 5.18, 24.74], [5.18, 5.19, 27.23], [3.46, 6.9, 27.18], [3.38, 3.39, 29.46], [5.11, 5.11, 29.76], [5.18, 8.64, 7.69], [6.91, 10.36, 7.73], [3.46, 6.91, 10.07], [5.18, 8.64, 10.06], [5.18, 8.64, 12.53], [6.91, 6.91, 12.53], [6.91, 10.37, 14.97], [5.18, 8.64, 14.97], [5.18, 8.64, 17.41], [3.46, 10.37, 17.41], [3.46, 6.91, 19.86], [5.18, 8.64, 19.86], [5.18, 8.64, 22.3], [6.91, 6.91, 22.3], [3.46, 6.91, 24.74], [5.18, 8.64, 24.74], [5.22, 8.61, 27.19], [3.47, 10.36, 27.14], [3.39, 6.93, 29.72], [5.17, 8.63, 29.5], [8.64, 1.73, 7.69], [10.36, 3.45, 7.73], [6.91, 0.0, 10.07], [8.63, 1.73, 10.06], [8.64, 1.73, 12.53], [10.37, 0.0, 12.53], [10.37, 3.46, 14.97], [8.64, 1.73, 14.97], [8.64, 1.73, 17.41], [6.91, 3.46, 17.41], [6.91, 0.0, 19.86], [8.64, 1.73, 19.86], [8.64, 1.73, 22.3], [10.37, 0.0, 22.3], [6.91, 0.0, 24.74], [8.64, 1.73, 24.74], [8.62, 1.75, 27.2], [6.9, 3.48, 27.24], [6.93, 0.04, 29.86], [8.69, 1.76, 29.46], [8.64, 5.18, 7.69], [10.36, 6.91, 7.73], [6.91, 3.46, 10.07], [8.63, 5.18, 10.06], [8.64, 5.18, 12.53], [10.37, 3.46, 12.53], [10.37, 6.91, 14.97], [8.64, 5.18, 14.97], [8.64, 5.18, 17.41], [6.91, 6.91, 17.41], [6.91, 3.46, 19.86], [8.64, 5.18, 19.86], [8.64, 5.18, 22.3], [10.37, 3.46, 22.3], [6.91, 3.46, 24.74], [8.64, 5.18, 24.74], [8.64, 5.19, 27.24], [6.92, 6.9, 27.29], [6.92, 3.37, 29.71], [8.62, 5.22, 29.86], [8.64, 8.64, 7.69], [10.36, 10.36, 7.73], [6.91, 6.91, 10.07], [8.63, 8.64, 10.06], [8.64, 8.64, 12.53], [10.37, 6.91, 12.53], [10.37, 10.37, 14.97], [8.64, 8.64, 14.97], [8.64, 8.64, 17.41], [6.91, 10.37, 17.41], [6.91, 6.91, 19.86], [8.64, 8.64, 19.86], [8.64, 8.64, 22.3], [10.37, 6.91, 22.3], [6.91, 6.91, 24.74], [8.64, 8.64, 24.74], [8.61, 8.65, 27.24], [6.92, 10.36, 27.17], [6.8, 6.96, 29.76], [8.69, 8.71, 29.8], [7.9, 5.98, 56.31], [5.06, 3.64, 56.3], [9.61, 4.38, 56.29], [8.64, 0.16, 56.28], [7.76, 2.84, 56.22], [1.91, 3.49, 56.24], [6.98, 7.14, 55.68], [6.21, 2.71, 55.67], [0.78, 6.25, 55.68], [0.15, 1.7, 55.69], [7.32, 7.09, 54.04], [6.15, 3.04, 54.03], [9.71, 4.24, 54.06], [8.49, 0.25, 54.06], [1.07, 5.87, 53.19], [10.14, 2.0, 53.2], [7.71, 4.85, 52.93], [9.11, 8.63, 52.92], [9.43, 6.43, 52.04], [5.52, 5.17, 52.05], [1.41, 3.73, 52.02], [8.02, 2.36, 52.04], [7.93, 4.42, 50.5], [8.67, 8.93, 50.49], [1.84, 3.58, 50.46], [7.86, 2.77, 50.47], [6.37, 2.42, 49.91], [6.78, 7.25, 49.88], [9.17, 6.44, 49.66], [5.54, 4.91, 49.66], [1.06, 4.62, 49.5], [8.95, 2.07, 49.52], [9.93, 8.21, 47.9], [7.22, 5.58, 47.87], [7.01, 1.2, 47.74], [0.28, 2.74, 47.74], [9.81, 5.22, 47.5], [9.4, 0.39, 47.52], [9.15, 9.24, 46.95], [8.32, 4.87, 46.93], [8.25, 3.23, 46.91], [2.33, 3.9, 46.92], [4.38, 3.95, 45.36], [8.18, 5.26, 45.34], [1.59, 6.38, 45.36], [0.29, 2.51, 45.34], [8.42, 2.85, 44.46], [1.94, 4.14, 44.47], [9.95, 6.99, 44.24], [6.07, 5.69, 44.23], [6.41, 3.45, 43.34], [7.72, 7.33, 43.35], [8.81, 0.7, 43.33], [10.19, 4.57, 43.35], [10.12, 6.61, 41.79], [5.67, 5.93, 41.78], [9.22, 0.59, 41.75], [10.05, 4.96, 41.77], [8.56, 4.61, 41.2], [8.97, 9.44, 41.17], [6.18, 3.45, 40.95], [7.73, 7.1, 40.96], [8.43, 1.62, 40.79], [0.77, 4.26, 40.82], [6.94, 5.22, 39.2], [9.41, 7.77, 39.17], [9.2, 3.39, 39.04], [2.46, 4.93, 39.03], [6.81, 2.23, 38.79], [1.23, 2.58, 38.81], [6.16, 6.25, 38.24], [0.14, 7.06, 38.22], [0.07, 5.41, 38.2], [9.7, 0.9, 38.21], [6.6, 6.11, 36.69], [10.37, 7.45, 36.64], [8.98, 3.41, 36.7], [2.51, 4.63, 36.61], [0.28, 5.0, 35.77], [9.37, 1.21, 35.75], [6.95, 3.96, 35.64], [8.19, 7.82, 35.58], [8.59, 5.52, 34.67], [4.79, 4.51, 34.61], [0.74, 2.94, 34.54], [7.71, 2.11, 34.31], [6.91, 3.43, 32.15], [7.81, 8.25, 33.23], [1.01, 2.65, 32.92], [6.86, 1.92, 32.91], [0.28, 6.96, 32.18], [6.18, 6.6, 32.19], [8.71, 5.3, 32.31], [4.65, 4.7, 32.26], [0.08, 3.65, 32.05], [7.52, 0.71, 32.05], [2.72, 0.8, 56.31], [10.24, 8.82, 56.3], [4.43, 9.57, 56.29], [3.45, 5.35, 56.28], [2.57, 8.02, 56.22], [7.09, 8.68, 56.24], [1.8, 1.96, 55.68], [1.03, 7.9, 55.67], [5.97, 1.06, 55.68], [5.33, 6.88, 55.69], [2.14, 1.9, 54.04], [0.97, 8.23, 54.03], [4.52, 9.43, 54.06], [3.31, 5.43, 54.06], [6.25, 0.69, 53.19], [4.96, 7.18, 53.2], [2.52, 10.03, 52.93], [3.93, 3.45, 52.92], [4.25, 1.25, 52.04], [0.33, -0.01, 52.05], [6.6, 8.92, 52.02], [2.84, 7.54, 52.04], [2.75, 9.6, 50.5], [3.48, 3.74, 50.49], [7.03, 8.76, 50.46], [2.68, 7.95, 50.47], [1.18, 7.61, 49.91], [1.6, 2.07, 49.88], [3.99, 1.26, 49.66], [0.36, 10.09, 49.66], [6.25, 9.8, 49.5], [3.77, 7.25, 49.52], [4.75, 3.03, 47.9], [2.04, 0.39, 47.87], [1.83, 6.38, 47.74], [5.46, 7.92, 47.74], [4.63, 0.04, 47.5], [4.22, 5.57, 47.52], [3.97, 4.06, 46.95], [3.13, 10.05, 46.93], [3.06, 8.41, 46.91], [7.52, 9.08, 46.92], [9.57, 9.13, 45.36], [3.0, 0.08, 45.34], [6.78, 1.2, 45.36], [5.47, 7.69, 45.34], [3.23, 8.03, 44.46], [7.12, 9.33, 44.47], [4.77, 1.8, 44.24], [0.88, 0.5, 44.23], [1.23, 8.63, 43.34], [2.54, 2.14, 43.35], [3.62, 5.88, 43.33], [5.01, 9.75, 43.35], [4.94, 1.42, 41.79], [0.49, 0.75, 41.78], [4.03, 5.77, 41.75], [4.87, 10.14, 41.77], [3.37, 9.79, 41.2], [3.78, 4.26, 41.17], [1.0, 8.63, 40.95], [2.54, 1.92, 40.96], [3.25, 6.8, 40.79], [5.96, 9.44, 40.82], [1.76, 0.04, 39.2], [4.23, 2.58, 39.17], [4.02, 8.57, 39.04], [7.65, 10.11, 39.03], [1.63, 7.41, 38.79], [6.41, 7.76, 38.81], [0.98, 1.07, 38.24], [5.32, 1.88, 38.22], [5.25, 0.23, 38.2], [4.52, 6.09, 38.21], [1.38, 0.94, 36.66], [5.21, 2.27, 36.62], [3.77, 8.6, 36.64], [7.59, 9.93, 36.55], [5.37, 10.14, 35.66], [4.06, 6.37, 35.8], [1.68, 9.12, 35.51], [3.17, 2.73, 35.32], [3.27, 0.39, 34.74], [9.83, 9.5, 34.73], [5.79, 7.77, 34.69], [1.84, 6.64, 34.45], [1.89, 8.82, 33.07], [2.66, 2.89, 32.78], [6.18, 7.99, 33.1], [1.78, 7.19, 32.88], [5.3, 1.7, 33.39], [0.73, 1.07, 32.6], [3.44, 0.36, 32.51], [9.6, 9.51, 32.43], [5.24, 9.22, 32.67], [3.03, 6.54, 32.06]], "largest_force_eV_per_A": 0.04}, "notes_on_the_results": {"warnings": ["In the slab of La₂SiO₅, the elements' potentials have shifted from the bulk's by amounts that differ by 0.28 eV, and their mean places its edges."]}, "run_times": ["structure search with the learned potential PET-MAD and D3 (372 atoms): 1,502 s on 16 vCPUs (AMD EPYC).", "r²SCAN+rVV10 potentials and edges of a bulk crystal in our DFT code, 2 runs (2 to 32 atoms): 4 to 19 s each on 16 vCPUs (AMD EPYC, Intel Xeon).", "HSE06 band edges of a bulk crystal in our DFT code (2 atoms): 5 s on 16 vCPUs (AMD EPYC).", "HSE06 band edges of a bulk crystal in our DFT code (32 atoms): 12 s on 60 vCPUs (AMD EPYC).", "r²SCAN+rVV10 relaxation of a slab in our DFT code, 3 runs (180 to 372 atoms): 83 to 1,755 s each on 16 vCPUs (AMD EPYC, Intel Xeon).", "r²SCAN+rVV10 single point of a slab in our DFT code, 3 runs (180 to 372 atoms): 115 to 586 s each on 16 vCPUs (Intel Xeon)."]}